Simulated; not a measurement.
{"series": "Al clusters on bare NiAl(110)", "what_changes": "the number of atoms", "about": "These values are gathered from the members' own records, and the series may have further members that aren't given here. A pair of members is compared in the methods that have both. The methods disagree on it if two put it in opposite orders, each by more than any stated margin, and it's otherwise too close to tell if one is within that margin. Signs are counted likewise. A percentage is null where the mean size is within the margin. Agreement between methods doesn't show that they're right.", "quantities": [{"quantity": "binding of the last atom, against a lone adatom, in eV", "methods_and_checks": ["Slab DFT in our DFT code, on the lowest flat and heaped clusters that a search with learned potentials and DFT found. Each semilocal method relaxed those, and any hybrid's or VASP's values are single points. A positive binding is a gain. One that breaks or much stretches a bond of the slab counts as reacted, and is used only where no other was found, or where most clusters react. A cluster is heaped if an atom sits on top of others, or stands over 1.2 Å above one and clearly further from the slab, so an upright one counts. Any other is called flat, and can be tilted, puckered or even three-dimensional. Either may be a saddle. This method missed our own marks against measurements. In r²SCAN+rVV10, dimers' binding on metals had a median error of 47% (0.09 eV; always guessing the measured median gives 34%), too strong in 6 of 14, with the right sign in 10 of 11 changes over 0.1 eV. Lone atoms' binding, nearly all on metals, had a median error of 26% (0.53 eV; always guessing the measured median gives 15%), too strong in 21 of 26, with the right sign in 48 of 62 changes over 0.1 eV. Whether the flat cluster of six is the lower gave the observed wetting in 50 of 59 pairs, and wrongly said 'wets' in 9 and 'does not wet' in 0, while guessing that metals alone are wetted gets 50. No nitride, silica or passivated face was among these. The search can miss a form's lowest cluster, and the slab, its mesh or a sheet's cell can be too small. A search of twice the effort from another seed, on 25 random pairs whose surface mostly stays intact, ended over 0.1 eV lower for 8 of 129 structures and as much higher for 1 (by at most 1.2 eV, or 11% of that one's binding against free atoms). It found 6 forms that the first hadn't, and missed 3. With a denser mesh (and a metal one layer thicker) or a wider sheet, the binding per atom of 12 clusters of four against free atoms moved by at most 0.09 eV (2%). Heaped less flat moved by at most 0.11 eV (10% of its mean size), but for one case whose new search missed the lowest heap, by 2.0 eV."], "members": [{"member": "2 atoms", "r²SCAN+rVV10": 0.37, "RPBE": 0.36}, {"member": "3 atoms", "r²SCAN+rVV10": 0.36, "RPBE": 0.37}, {"member": "4 atoms", "note": "Its own record lists doubts.", "r²SCAN+rVV10": 0.47, "RPBE": 0.45}], "agreement": {"margin": 0.05, "RPBE against r²SCAN+rVV10": {"on_each_member's_sign": {"agree": 3, "disagree": 0}, "on_each_pair's_order": {"agree": 2, "disagree": 0, "too_close_to_tell": 1}, "mean_difference": -0.00667, "mean_absolute_difference_as_percent_of_the_mean_size": 3.3, "mean_absolute_difference_in_changes_between_members_as_percent_of_their_mean_size": 27.3}}}, {"quantity": "energy per atom over the bulk metal, in eV", "methods_and_checks": ["Slab DFT in our DFT code, on the lowest flat and heaped clusters that a search with learned potentials and DFT found. Each semilocal method relaxed those, and any hybrid's or VASP's values are single points. A positive binding is a gain. One that breaks or much stretches a bond of the slab counts as reacted, and is used only where no other was found, or where most clusters react. A cluster is heaped if an atom sits on top of others, or stands over 1.2 Å above one and clearly further from the slab, so an upright one counts. Any other is called flat, and can be tilted, puckered or even three-dimensional. Either may be a saddle. This method missed our own marks against measurements. In r²SCAN+rVV10, dimers' binding on metals had a median error of 47% (0.09 eV; always guessing the measured median gives 34%), too strong in 6 of 14, with the right sign in 10 of 11 changes over 0.1 eV. Lone atoms' binding, nearly all on metals, had a median error of 26% (0.53 eV; always guessing the measured median gives 15%), too strong in 21 of 26, with the right sign in 48 of 62 changes over 0.1 eV. Whether the flat cluster of six is the lower gave the observed wetting in 50 of 59 pairs, and wrongly said 'wets' in 9 and 'does not wet' in 0, while guessing that metals alone are wetted gets 50. No nitride, silica or passivated face was among these. The search can miss a form's lowest cluster, and the slab, its mesh or a sheet's cell can be too small. A search of twice the effort from another seed, on 25 random pairs whose surface mostly stays intact, ended over 0.1 eV lower for 8 of 129 structures and as much higher for 1 (by at most 1.2 eV, or 11% of that one's binding against free atoms). It found 6 forms that the first hadn't, and missed 3. With a denser mesh (and a metal one layer thicker) or a wider sheet, the binding per atom of 12 clusters of four against free atoms moved by at most 0.09 eV (2%). Heaped less flat moved by at most 0.11 eV (10% of its mean size), but for one case whose new search missed the lowest heap, by 2.0 eV."], "members": [{"member": "2 atoms", "r²SCAN+rVV10": 0.09, "RPBE": 0.19}, {"member": "3 atoms", "r²SCAN+rVV10": 0.03, "RPBE": 0.13}, {"member": "4 atoms", "note": "Its own record lists doubts.", "r²SCAN+rVV10": -0.03, "RPBE": 0.08}], "agreement": {"margin": 0.04, "RPBE against r²SCAN+rVV10": {"on_each_member's_sign": {"agree": 1, "disagree": 0, "too_close_to_tell": 2}, "on_each_pair's_order": {"agree": 3, "disagree": 0}, "mean_difference": 0.103, "mean_absolute_difference_as_percent_of_the_mean_size": 206.7, "mean_absolute_difference_in_changes_between_members_as_percent_of_their_mean_size": 8.3}}}]}